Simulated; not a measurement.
{"formula": "CrCmOS2", "space_group": "C2/m", "property": "magnetic ground state among collinear orders", "method": {"name": "r²SCAN", "program": "dft", "known_error": "On compounds of Ce, Yb and the actinides in our tests, it told rightly whether a magnet has a net moment or is an antiferromagnet in 29 of 41, and gave moments to 30 of 43 that have no magnetic order."}, "notes": ["The moments are spins alone, and a site's is that within a sphere whose radius is about 0.4 of its atom's shortest bond.", "A label such as Cr1 counts that element's sites, in the structure's order.", "The values with spin–orbit coupling rest on a further run, with no atom moved and the spins started along c. All the others leave it out.", "Nearly all the compounds of Cm from which the hull is built are copies of like elements' compounds, so a missing competing phase is likelier than usual."], "caution": "Some of these results are doubtful; see the notes after them.", "values": {"magnetic_order": "antiferromagnetic", "kind_of_order_is_decided_in_this_method": false, "net_moment_μB_per_formula_unit": 0.0, "site_moments_μB": {"Cr1": [2.75, -2.75], "Cr2": [2.41, -2.41], "Cm": [6.33, -6.33], "S1": [0.06, -0.06], "S2": [0.04, -0.04]}, "with_spin_orbit": {"sizes_of_spin_moments_μB": {"Cr": {"from": 2.41, "to": 2.74}, "Cm": 6.15}}, "without_it_on_the_same_k_points": {"sizes_of_spin_moments_μB": {"Cr": {"from": 2.41, "to": 2.75}, "Cm": 6.33}}, "list_of_orders": [{"order": "the ground state's order (spins opposed in none of the Cm–Cr2 pairs at 3.45 Å, all of the Cm–Cr1 pairs at 3.54 Å, all at 5.09 Å and all of the Cm–Cm pairs at 6.03 Å)", "energy_meV_per_magnetic_atom": -17.1}, {"order": "Cm opposed to Cr (spins opposed in all of the Cm–Cr2 pairs at 3.45 Å, all of the Cm–Cr1 pairs at 3.54 Å, all at 5.09 Å and none of the Cm–Cm pairs at 6.03 Å)", "energy_meV_per_magnetic_atom": -16.3}, {"order": "spins opposed in half of the Cm–Cr2 pairs at 3.45 Å, half of the Cm–Cr1 pairs at 3.54 Å, half at 5.09 Å and none of the Cm–Cm pairs at 6.03 Å", "energy_meV_per_magnetic_atom": -11.3}, {"order": "parallel spins", "energy_meV_per_magnetic_atom": 0}]}, "structure": {"cell": {"a": 11.465, "b": 3.662, "c": 7.861, "beta": 90.37}, "sites": [["Cr", "2a", 0, 0, 0], ["Cr", "2d", 0, 0.5, 0.5], ["Cm", "4i", 0.2336, 0, 0.2926], ["O", "4i", 0.334, 0, 0.5604], ["S", "4i", 0.0453, 0, 0.6986], ["S", "4i", 0.3634, 0, 0.9701]], "relaxed_in": "r²SCAN", "starting_structure": "a guess, made by putting other elements into another crystal's structure, with its cell estimated from like compounds, by learned potentials and a fit to DFT's volumes"}, "ground_state": {"method": "r²SCAN", "program": "dft", "energy_above_hull_meV_per_atom": 0}, "notes_on_the_results": {"notes": ["By their coarse meshes of k-points, the list's energies can be several meV off.", "The magnetic order is undecided, since the lowest states are too close to rank with confidence. One of them has a net moment of 4.0 μB per formula unit, and the values are for another. Spins are parallel out to 3.45 Å, and opposed in all of the Cm–Cr1 pairs at 3.52 Å and in all of the Cm–Cr2 pairs at 3.64 Å. The pairs that S bridges at over 140° are Cm–S–Cr at 5.08 Å (141°), all opposed; and Cm–S–Cm at 6.02 Å (144°), all opposed.", "This is the lowest state found from 14 collinear starts. The list's distances and energies, per Cr or Cm atom, are from rougher runs with fewer k-points, on the structure relaxed from parallel spins. With the two compared states relaxed and with the full k-points, this state lies 18.0 meV per Cr or Cm atom below parallel spins. The gap depends on the order: in r²SCAN and on the same k-points, another state, with a net moment of 4.0 μB per formula unit, has a gap that is 0.13 eV narrower. The list leaves out further states, from −7.1 up.", "Without a U, the gap in r²SCAN of a compound with moments on an open d shell can be several times too narrow."]}}